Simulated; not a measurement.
{"subject": "The ideal tensile strength of the Σ3 (112)[1-10] symmetric tilt boundary of Mo (bcc)", "series": ["Tensile strength of grain boundaries in Mo (bcc): symmetric tilt about [1-10]", "Tensile strength of grain boundaries in Mo (bcc): symmetric tilt about [-111]", "Tensile strength of grain boundaries in Mo (bcc): the misorientation of the (111) twin, on other planes through [1-10]", "Tensile strength of the Σ3 (112)[1-10] symmetric tilt boundary in bcc crystals"], "method": "Plane-wave PAW DFT in VASP 6.6.1 (our patched build, which its runs name), at 0 K, without vibrations or spin–orbit coupling. A periodic bicrystal is stretched along its boundaries' normal, with its width held at the bulk's and no shear strain, and its atoms are relaxed at each step. The strength is the highest normal stress on that path. r²SCAN, PBEsol and RPBE each have a path of their own, on their own lattice and with their own random shaking. The cell is too small for a crack or a dislocation to start locally, so this is an ideal strength, far above a real one. The cell has 20 sites, is 2.7 Å across at its narrowest, and has two equivalent boundaries about 13 Å apart. Their starting form was proposed by a search on potentials, relaxed by DFT in our DFT code, and scaled to VASP's lattice. Strains count from that clean cell's height. The steps are of 3% strain, until the stress has fallen by a fifth, or for three steps after its highest. Two more, of 1.5% and 0.75%, then start from the highest point so far. Each step's start is shaken by 0.02 Å, and relaxed without symmetry, by an optimiser of ours, to 0.008 eV/Å, or until its stress is 30% under the highest. So a stress that is marked as not fully relaxed shows only where we stopped, and might have fallen to nothing. No test for saddles follows, and the highest point usually lies slightly past an instability. The perfect crystal is stretched along the same direction, but unshaken and in its smallest cell, so no slip or longer wave can lower its strength. The datasets are Mo_sv, the cutoff is 450 eV, and the Gaussian smearing is 0.15 eV. The bicrystal's mesh is 6×10×1. Stresses are corrected for the basis's own (Pulay) stress, which was found from the bulk's energies, and is +0.2 GPa in r²SCAN. The k-points that are listed for the lattice's runs are counted before the crystal's symmetry reduced them. The paths have no spin. r²SCAN's highest point is also solved from a start with parallel moments on its transition metals, though a rough first run in PBEsol can remove weak ones.", "known_errors": "In our tests, other shaking and a finer k-mesh changed 15 strengths of six boundaries by a median 2%, but one by over 10% (Cu with Bi), and moved Cu's stresses before the peak by up to 9% of its strength, and Al's by about 5%. Merely rerunning an Ir boundary that rearranges changed its strength by up to 12%. Doubling the cell's narrow side lowered the strength of Mo's Σ5 (310) by 11%, and made the Σ3 (111) of Mo and W give way sooner too, but didn't change that of NiAl's Σ5 (310). A second code, our DFT code, with the unstretched cell's height and shear relaxed, gave seven r²SCAN strengths from 5% lower to 0.5% higher. ", "lab_check": "Ideal strengths of grain boundaries have no lab check, as real ones fail from flaws at far lower stresses.", "the_perfect_crystal": {"strain_percent_and_stress_GPa": {"r²SCAN": [[0.0, -0.1], [3.0, 11.5], [6.0, 20.5], [9.0, 27.5], [12.0, 32.7], [15.0, 36.4], [18.0, 38.9], [21.0, 40.9], [24.0, 42.4], [27.0, 43.3], [30.0, 44.0], [33.0, 44.2], [34.5, 44.3], [35.25, 44.3], [36.0, 44.2], [39.0, 43.9], [42.0, 43.5]], "PBEsol": [[0.0, -0.2], [3.0, 11.7], [6.0, 21.0], [9.0, 27.9], [12.0, 33.3], [15.0, 37.2], [18.0, 39.9], [21.0, 41.9], [24.0, 43.4], [27.0, 44.5], [30.0, 45.1], [33.0, 45.5], [34.5, 45.5], [35.25, 45.5], [36.0, 45.4], [39.0, 45.2], [42.0, 44.7]], "RPBE": [[0.0, -0.2], [3.0, 10.4], [6.0, 18.6], [9.0, 24.8], [12.0, 29.5], [15.0, 32.9], [18.0, 35.2], [21.0, 36.9], [24.0, 38.1], [27.0, 39.0], [30.0, 39.5], [33.0, 39.7], [34.5, 39.7], [35.25, 39.7], [36.0, 39.6], [39.0, 39.4], [42.0, 38.9]]}, "strength_GPa": {"r²SCAN": 44.3, "PBEsol": 45.5, "RPBE": 39.7}, "r²SCAN_at_the_highest_stress": {"mean_sideways_stress_GPa": 31.4, "shear_stress_on_the_plane_GPa": 0.2}}, "the_boundary": {"strain_percent_and_stress_GPa": {"r²SCAN": [[0.0, 0.3], [3.0, 11.3], [6.0, 20.0], [9.0, 26.5], [12.0, 31.6], [15.0, 35.2], [18.0, 38.3], [21.0, 40.5], [21.75, 40.6], [22.5, 27.0, "not fully relaxed"], [24.0, 28.1, "not fully relaxed"]], "PBEsol": [[0.0, 0.2], [3.0, 11.7], [6.0, 20.6], [9.0, 27.3], [12.0, 32.6], [15.0, 36.5], [18.0, 39.6], [21.0, 41.9], [22.5, 42.7], [23.25, 28.5, "not fully relaxed"], [24.0, 23.7, "not fully relaxed"]], "RPBE": [[0.0, 0.1], [3.0, 10.3], [6.0, 18.2], [9.0, 24.1], [12.0, 28.8], [15.0, 32.2], [18.0, 34.8], [21.0, 36.7], [21.75, 23.8, "not fully relaxed"], [22.5, 25.4, "not fully relaxed"], [24.0, 25.0, "not fully relaxed"]]}, "strength_GPa": {"r²SCAN": 40.6, "PBEsol": 42.7, "RPBE": 36.7}, "r²SCAN_at_the_highest_stress": {"mean_sideways_stress_GPa": 25.4, "shear_stress_on_the_plane_GPa": 0.0}, "r²SCAN_structures": {"most_stretched_bond": {"atoms": "Mo–Mo", "length_A": {"at_0_percent": 2.77, "at_the_highest_stress": 3.45}, "its_nearer_atom_from_a_boundary_A": 0.0}, "roomiest_hole": {"at_0_percent": {"radius_to_the_nearest_nucleus_A": 1.9, "that_atom's_first_distance_from_a_boundary_A": 1}, "at_the_highest_stress": {"radius_to_the_nearest_nucleus_A": 2.1, "that_atom's_first_distance_from_a_boundary_A": 1}, "at_24_percent_not_fully_relaxed": {"radius_to_the_nearest_nucleus_A": 2.7, "that_atom's_first_distance_from_a_boundary_A": 1}}, "largest_sideways_slip_between_neighbours_A": {"at_the_highest_stress": 0.1, "at_24_percent_not_fully_relaxed": 0.8}}}, "result": {"strength_GPa": {"r²SCAN": 40.6, "PBEsol": 42.7, "RPBE": 36.7}, "change_from_the_perfect_crystal_percent": {"r²SCAN": -8.4, "PBEsol": -6.0, "RPBE": -7.5}, "agreement": "The methods span 14% of the highest strength. In r²SCAN, PBEsol and RPBE it's within 10% of the perfect crystal, which is too close to tell."}, "structure": {"about": "The bicrystal at its highest stress, relaxed in r²SCAN, in Cartesian Å. Its boundaries began near 0.5 and 0.0 of its height.", "cell": [[4.462, 0.0, 0.0], [0.0, 2.732, 0.0], [0.0, 0.0, 31.541]], "atoms": ["Mo 2.23 0.19 0.11", "Mo 0.00 2.09 1.64", "Mo 2.23 1.23 3.28", "Mo 0.00 0.41 4.75", "Mo 2.23 2.26 6.38", "Mo 0.00 1.43 7.84", "Mo 2.23 0.55 9.48", "Mo 0.00 2.47 10.94", "Mo 2.23 1.58 12.57", "Mo 0.00 0.77 14.03", "Mo 2.24 2.54 15.89", "Mo 0.00 0.63 17.41", "Mo 2.24 1.49 19.06", "Mo 0.00 2.32 20.52", "Mo 2.24 0.47 22.15", "Mo 0.01 1.29 23.61", "Mo 2.24 2.17 25.25", "Mo 0.00 0.26 26.71", "Mo 2.24 1.14 28.34", "Mo 0.01 1.95 29.80"]}, "run_times": ["r²SCAN stresses of the perfect crystal, for its lattice, in VASP (1 atoms): 109 s on 16 vCPUs (AMD EPYC).", "PBEsol stresses of the perfect crystal, for its lattice, in VASP (1 atoms): 48 s on 16 vCPUs (AMD EPYC).", "RPBE stresses of the perfect crystal, for its lattice, in VASP (1 atoms): 51 s on 16 vCPUs (AMD EPYC).", "r²SCAN relaxation in VASP, 11 runs (20 atoms): 600 to 4,620 s each on 32 vCPUs (AMD EPYC, Intel Xeon).", "r²SCAN single point from other starting moments in VASP (20 atoms): 698 s on 32 vCPUs (AMD EPYC).", "PBEsol relaxation in VASP, 11 runs (20 atoms): 267 to 1,163 s each on 32 vCPUs (AMD EPYC, Intel Xeon).", "RPBE relaxation in VASP, 11 runs (20 atoms): 234 to 1,952 s each on 32 vCPUs (AMD EPYC, Intel Xeon).", "r²SCAN relaxation in VASP, 17 runs (1 atoms): 92 to 620 s each on 16 vCPUs (AMD EPYC, Intel Xeon).", "r²SCAN single point from other starting moments in VASP (1 atoms): 313 s on 16 vCPUs (Intel Xeon).", "PBEsol relaxation in VASP, 17 runs (1 atoms): 29 to 171 s each on 16 vCPUs (AMD EPYC, Intel Xeon).", "RPBE relaxation in VASP, 17 runs (1 atoms): 35 to 67 s each on 16 vCPUs (AMD EPYC, Intel Xeon)."]}